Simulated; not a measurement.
{"formula": "LiAuCl4", "space_group": "C2/c", "property": "Bader charges", "method": {"name": "r²SCAN, with Bader's analysis of the density", "program": "our DFT code", "known_error": "In our tests on over 100 crystals, our DFT code's and VASP's mean charges of an element differed by 0.01 e in the median, and by about 0.3 e at most, in perchlorates, where our DFT code's match a calculation with all the electrons."}, "notes": ["A Bader charge is not an oxidation state: in a salt it's usually smaller, and in an alloy it also counts how the atoms share the space.", "Our own script averages the atoms' charges, and gives any maximum of the density on a bond between two like atoms of a non-metal or metalloid to those atoms.", "The values leave out spin–orbit coupling.", "The remaining notes are on the crystal's structure and ground state.", "In our tests on compounds of Rh, Ir, Pd, Pt or Au with oxygen or a halogen, the gap in r²SCAN was typically 30 to 50% narrower than HSE06's, which may itself be too wide."], "caution": "The crystal's structure or ground state is in some doubt; see the notes after the results.", "values": {"mean_charges_e": {"Li": 0.91, "Au": 0.86, "Cl": -0.44}, "mean_basin_volumes_Å3": {"Li": 3.7, "Au": 19.5, "Cl": 31.0}}, "structure": {"cell": {"a": 9.883, "b": 8.013, "c": 7.656, "beta": 94.14}, "sites": [["Li", "4e", 0, 0.5072, 0.25], ["Au", "4c", 0.25, 0.25, 0], ["Cl", "8f", 0.0181, 0.2774, 0.0066], ["Cl", "8f", 0.2489, 0.4614, 0.7958]], "relaxed_in": "r²SCAN", "starting_structure": "a guess, made by putting other elements into another crystal's structure, and relaxing or resizing it with learned potentials"}, "ground_state": {"method": "r²SCAN", "program": "our DFT code", "energy_above_hull_meV_per_atom": 0, "magnetic_order": "none"}, "notes_on_the_results": {"notes": ["The basins leave out 3% of the cell, where the density is under 0.001 electrons per bohr³.", "The remaining notes are on the crystal's structure and ground state.", "Only estimates put some other structures of this formula higher, so one may still be lower. They rest partly on a stored DFT result in our DFT code's r²SCAN+rVV10, shifted by a fit to the scale of our DFT code's r²SCAN, and partly on structures that a learned potential relaxed, and DFT didn't."]}, "run_times": {"this_property": ["Our DFT code, r²SCAN single point with Bader charges (12 atoms, 147 k-points): 42 s on 4 vCPUs (Intel Xeon)."]}}